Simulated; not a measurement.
{"series": "Pairs of a vacancy of Si with a defect on a site of O in zircon-type HfSiO4, at the charge -3", "what_changes": "the partner", "about": "These values are gathered from the members' own records, and the series may have further members that aren't given here. A pair of members is compared in the methods that have both. The methods disagree on it if two put it in opposite orders, each by more than any stated margin, and it's otherwise too close to tell if one is within that margin. Signs are counted likewise. A percentage is null where the mean size is within the margin. Agreement between methods doesn't show that they're right.", "quantities": [{"quantity": "the relaxation volume with the Fermi level tied to the valence band's edge, in Å³", "methods_and_checks": ["Plane-wave PAW DFT, from supercells' stresses, with each method on its own lattice. Against measurements, and as a share of their mean size, HSE06 missed the volumes of 12 dopants in Si, Ge, GaAs and diamond by 20% on average, the pressure shifts of 16 levels in Si, Ge, GaAs and InP by 19%, and the traceless dipoles of 6 defects in Si and diamond by 26%, with every clear sign right. Most of those levels' shifts are largely the band's own. No other host was checked, and so no oxide or nitride."], "members": [{"member": "F on a site of O", "HSE06": 10.1, "DD-r²SCAN": 9.2, "r²SCAN": 9.3}, {"member": "a vacancy of O", "HSE06": 8.7, "DD-r²SCAN": 7.8, "r²SCAN": 8.0}], "agreement": {"margin": 0.7, "all methods": {"on_each_member's_sign": {"agree": 2, "disagree": 0}, "on_each_pair's_order": {"agree": 1, "disagree": 0}}, "DD-r²SCAN against HSE06": {"on_each_member's_sign": {"agree": 2, "disagree": 0}, "on_each_pair's_order": {"agree": 1, "disagree": 0}, "mean_difference": -0.9, "mean_absolute_difference_as_percent_of_the_mean_size": 9.6, "mean_absolute_difference_in_changes_between_members_as_percent_of_their_mean_size": 0.0}, "r²SCAN against HSE06": {"on_each_member's_sign": {"agree": 2, "disagree": 0}, "on_each_pair's_order": {"agree": 1, "disagree": 0}, "mean_difference": -0.75, "mean_absolute_difference_as_percent_of_the_mean_size": 8.0, "mean_absolute_difference_in_changes_between_members_as_percent_of_their_mean_size": 7.1}}}]}